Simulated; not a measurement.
{"material": "Pnma SrZnO₂(100) on Pmc2₁ InGaN₂(010) [wurtzite (10-10)]", "family": "junctions of semiconductors and insulators", "design": {"substrate": "InGaN2", "film": "SrZnO2", "fit": 1}, "method": "One abrupt interface between two stoichiometric slabs in vacuum, at 0 K, with the film strained to the substrate. Indices are on the axes of each space group's standard setting. Each crystal was relaxed beforehand in r²SCAN+rVV10 in VASP. The learned potential PET-MAD ranked its faces and endings, and with D3 chose the arrangement, and but for magnetic metals and some other magnets set the film's thinning and inner displacements and each slab's far face, which DFT holds as they are. r²SCAN+rVV10 in our DFT code (PAW, 480 eV, dipole correction) relaxed up to 6 Å on each side of the interface, and the same atoms of each slab alone, for up to three pairs of endings. The values are those of the pair with the highest work of separation less the cost of its two cuts, which is the potential's less what the bare slabs gain in DFT. Band edges are those of the unstrained bulk crystals in HSE06, plus any spin–orbit shift from r²SCAN in VASP, lined up by the atoms' potentials in each slab's middle, and followed to the interface along any field there.", "check_against_measurements": {"summary": "The valence offsets were compared with published measurements on 103 pairs, whatever face was measured, and the conduction offsets on 40, many of them derived from measured gaps. They were 0.91 and 0.93 eV off (root mean square). Half of the valence offsets were within 0.38 eV, but 19 missed by over 1 eV, and the worst by 3.9 eV. Sorted afterwards, those with a face that is said to be made neutral by a partly filled plane, or with a warning of a field, did no better than predicting no change, and those with a gap of over 6 eV were about 1.2 eV off. The work and the dipole are unchecked. About a fifth of the library was added after this comparison: most of its magnets, ordered alloys and semimetals, every crystal of over 24 atoms, and those with Pr, Nd or a noble gas.", "properties": {"valence offset": {"bar": "missed, with a mean error in a change of 0.92 eV, against a bar of 0.35 and 1.76 for predicting no change", "least_change_taken_as_resolved": "0.95 eV"}, "conduction offset": {"bar": "missed, with a mean error in a change of 0.70 eV, against a bar of 0.35 and 1.42 for predicting no change", "least_change_taken_as_resolved": "0.95 eV"}}}, "warnings": ["Under this face, InGaN₂'s ordered cell has planes with unlike shares of In and Ga, where a random alloy's are alike. So its bare levels and the values belong to this ordering and ending, and needn't be the alloy's.", "InGaN₂ is a small ordered cell, which stands for a crystal whose mixed atoms are usually disordered. Its gap and band edges may differ from a random one's by a few tenths of an eV.", "Nothing tests how far the two crystals would react in time, or whether this interface could be grown. Other faces, endings or oxygen contents can give very different values."], "caution": "Some of these results are doubtful; see the notes after them.", "substrate": {"formula": "InGaN2", "space_group": "Pmc2_1", "lattice_lengths_A": [3.341, 5.848, 5.45], "face": "(010)", "cells_in_the_ending": 1, "outer_planes_before_relaxing": "GaN, InN at 1.0 Å", "on_the_relaxed_bare_face": "each element's outermost atom lies at a depth of 0.0 Å for N, 0.4 Å for Ga and 0.9 Å for In", "hse06_gap_eV": 1.59, "r2scan_rvv10_gap_without_spin_orbit_coupling_eV": 0.82, "spin_orbit_coupling_included": true, "bare_ionisation_energy_eV": 6.57, "bare_electron_affinity_eV": 4.97}, "film": {"formula": "SrZnO2", "space_group": "Pnma", "lattice_lengths_A": [5.791, 3.333, 11.318], "face": "(100)", "cells_in_the_ending": 1, "outer_planes_before_relaxing": "Zn, SrO at 0.5 Å, O at 1.4 Å, O at 2.0 Å (the cut goes through a plane of SrZnO₂, and leaves it partly filled, with SrO)", "on_the_relaxed_bare_face": "each element's outermost atom lies at a depth of 0.0 Å for O, 0.1 Å for Zn and 0.7 Å for Sr", "note": "The lattice lengths are the unstrained crystal's, and the bare levels the strained film's.", "hse06_gap_eV": 3.86, "r2scan_rvv10_gap_without_spin_orbit_coupling_eV": 2.74, "spin_orbit_coupling_included": true, "bare_ionisation_energy_eV": 4.95, "bare_electron_affinity_eV": 1.09}, "fit": "1 cell of SrZnO₂(100) on 2 of InGaN₂(010), with [010] along [100], in 36.4 Å² and 120 atoms; the film is strained by +0.2% and −3.7% in the plane and +1.5% along its normal", "values": {"valence_offset_eV": 0.75, "conduction_offset_eV": 3.01, "work_of_separation_J_per_m2": 1.92, "shortest_distance_across_A": 1.84, "interface_dipole_eV": -0.87, "alignment": "staggered (type II), with the lower conduction edge in InGaN₂ and the higher valence edge in SrZnO₂"}, "standard_errors": {"work_of_separation_J_per_m2": 0.03, "valence_offset_eV": 0.22, "conduction_offset_eV": 0.22, "interface_dipole_eV": 0.35, "shortest_distance_across_A": 0.05}, "definitions": {"valence_offset_eV": "The film's valence edge less the substrate's.", "conduction_offset_eV": "The film's conduction edge less the substrate's.", "work_of_separation_J_per_m2": "The energy to part the interface into two relaxed slabs, with the film still strained.", "shortest_distance_across_A": "The shortest distance between an atom of the substrate and one of the film.", "interface_dipole_eV": "How far joining raises the film's levels against the substrate's, from where a common vacuum level puts them.", "standard_errors": "Rough allowances for tied endings, a field in a slab, charge in r²SCAN's bands or a semimetal's gap on the k-mesh. They aren't statistical, and leave out the method's own error."}, "search": ["the learned potential PET-MAD, with D3's dispersion, relaxed 64 placings of 4 pairs of endings, and has a work of separation of 1.94 J/m² for this one", "InGaN₂ ends, before relaxing and in one cell of its face, in GaN, InN at 1.0 Å", "SrZnO₂ ends, before relaxing and in one cell of its face, in Zn, SrO at 0.5 Å, O at 1.4 Å, O at 2.0 Å (the cut goes through a plane of SrZnO₂, and leaves it partly filled, with SrO)", "InGaN₂'s indices are on its ordered cell's axes, and its (010) is the (10-10) face of its parent wurtzite"], "other_endings": ["in the same DFT with InGaN₂ ending in InN, GaN at 1.0 Å, GaN at 2.8 Å, which ranks 0.02 J/m² behind: valence offset +0.59 eV, conduction offset +2.85 eV, dipole −0.29 eV and work of separation 1.85 J/m², with a bare ionisation energy of 5.82 eV for InGaN₂ and Zn–N nearest across (its joined cell's furthest atom, of Zn, moved 2.35 Å; less sure, for charge in r²SCAN's own bands, a rearranged joined cell and the start of a reaction or of mixing)", "in the same DFT with InGaN₂ ending in InN, GaN at 1.0 Å, GaN at 2.8 Å and SrZnO₂ ending in SrO, Zn at 0.6 Å, O at 1.5 Å, O at 2.1 Å (the cut goes through a plane of SrZnO₂, and leaves it partly filled, with SrO), which ranks 0.07 J/m² behind: valence offset −0.68 eV, conduction offset +1.58 eV, dipole −1.89 eV and work of separation 1.91 J/m², with a bare ionisation energy of 5.82 eV for InGaN₂, a bare ionisation energy of 4.62 eV for SrZnO₂ and Zn–N nearest across (its joined cell's furthest atom, of Zn, moved 2.95 Å; less sure, for a rearranged joined cell and the start of a reaction or of mixing)", "another pair of endings ties with the first, in this ranking or in the potential's alone, so its values could have come first"], "bonding": "shortest distance across 1.84 Å (O–Ga, the film's atom first); contacts within 1.17 times their covalent radii and 0.7 Å of both atoms' shortest: O–Ga 2.7 per nm² at 1.84 Å, Zn–N 2.7 per nm² at 1.99 Å, Sr–N 5.5 per nm² at 2.83 Å, Sr–In 2.7 per nm² at 3.49 Å", "structure": {"cell_A": [[3.341, 0.0, 0.0], [0.0, 10.899, 0.0], [0.0, 0.0, 57.6]], "symbols": "N Ga N In In N Ga N N Ga N In In N Ga N N Ga N In In N Ga N N Ga N In In N Ga N N Ga N In In N Ga N N Ga N In In N Ga N N Ga N In In N Ga N N Ga N In In N Ga N Zn O Sr O O Sr Zn O O Zn Sr O O Sr Zn O O Zn Sr O O Sr Zn O O Zn Sr O O Sr Zn O O Zn Sr O O Sr Zn O O Zn Sr O O Sr Zn O O Zn Sr O O Sr O Zn", "substrate_atoms": 64, "positions_from_the_learned_potential_A": [[1.67, 3.51, 6.79], [1.67, 5.28, 7.15], [3.34, 0.59, 7.74], [0.0, 2.74, 7.73], [3.34, 5.42, 9.89], [3.34, 3.26, 9.9], [1.67, 2.73, 10.8], [1.67, 0.78, 10.91], [1.67, 3.5, 12.59], [1.67, 5.44, 12.69], [0.0, 0.55, 13.6], [0.0, 2.72, 13.66], [0.0, 5.45, 15.69], [0.0, 3.28, 15.75], [1.67, 2.72, 16.66], [1.67, 0.77, 16.76], [1.67, 3.5, 18.44], [1.67, 5.44, 18.54], [0.0, 0.55, 19.44], [0.0, 2.72, 19.51], [0.0, 5.45, 21.53], [0.0, 3.28, 21.6], [1.67, 2.72, 22.51], [1.67, 0.77, 22.61], [1.67, 3.5, 24.29], [1.67, 5.44, 24.37], [0.0, 0.53, 25.3], [0.0, 2.7, 25.35], [0.0, 5.39, 27.35], [0.0, 3.27, 27.43], [1.68, 2.7, 28.34], [1.67, 0.78, 28.5], [1.67, 8.96, 6.79], [1.67, 10.73, 7.15], [3.34, 6.04, 7.74], [0.0, 8.19, 7.73], [3.34, 10.87, 9.89], [3.34, 8.71, 9.9], [1.67, 8.18, 10.8], [1.67, 6.23, 10.91], [1.67, 8.95, 12.59], [1.67, 10.89, 12.69], [0.0, 6.0, 13.6], [0.0, 8.17, 13.66], [0.0, 10.9, 15.69], [0.0, 8.73, 15.75], [1.67, 8.17, 16.66], [1.67, 6.22, 16.76], [1.67, 8.95, 18.44], [1.67, 10.89, 18.54], [0.0, 6.0, 19.44], [0.0, 8.17, 19.51], [0.0, 10.9, 21.53], [0.0, 8.73, 21.6], [1.67, 8.17, 22.51], [1.67, 6.22, 22.61], [1.67, 8.96, 24.29], [1.67, 0.02, 24.39], [0.0, 6.01, 25.29], [0.0, 8.17, 25.3], [0.0, 0.08, 27.43], [0.0, 8.76, 27.49], [1.67, 8.01, 28.05], [1.67, 6.2, 28.4], [1.68, 1.43, 50.73], [0.01, 2.46, 50.81], [1.68, 4.3, 50.09], [1.67, 0.11, 49.45], [0.01, 5.5, 48.95], [0.01, 1.24, 48.02], [1.68, 9.59, 48.2], [1.68, 3.17, 47.82], [0.01, 8.64, 47.73], [0.01, 4.16, 47.45], [1.68, 6.75, 47.43], [1.67, 0.06, 46.58], [0.0, 5.36, 45.96], [0.01, 9.61, 45.23], [1.68, 1.31, 45.12], [1.68, 7.73, 44.89], [0.01, 2.28, 44.76], [0.01, 6.76, 44.52], [1.68, 4.18, 44.44], [1.68, 10.8, 43.68], [0.01, 5.53, 43.03], [0.01, 1.26, 42.27], [1.68, 9.58, 42.19], [1.68, 3.16, 41.94], [0.01, 8.61, 41.83], [0.01, 4.13, 41.59], [1.68, 6.71, 41.51], [1.68, 0.09, 40.74], [0.01, 5.35, 40.09], [0.01, 9.63, 39.33], [1.68, 1.31, 39.25], [1.68, 7.73, 39.01], [0.01, 2.28, 38.88], [0.01, 6.76, 38.65], [1.68, 4.18, 38.57], [1.68, 10.8, 37.8], [0.01, 5.53, 37.16], [0.01, 1.26, 36.39], [1.68, 9.58, 36.31], [1.68, 3.16, 36.07], [0.01, 8.61, 35.95], [0.01, 4.12, 35.69], [1.68, 6.74, 35.59], [1.68, 0.09, 34.91], [0.0, 5.38, 34.22], [0.0, 9.67, 33.37], [1.68, 1.33, 33.44], [1.68, 7.72, 33.12], [0.0, 2.37, 33.18], [0.01, 6.79, 32.69], [1.67, 4.15, 32.79], [1.67, 0.04, 31.97], [0.01, 5.52, 31.24], [0.0, 1.25, 30.7], [1.68, 3.26, 30.11], [1.68, 5.26, 30.15]], "relaxed_positions_A": [[1.67, 3.51, 6.79], [1.67, 5.28, 7.15], [3.34, 0.59, 7.74], [0.0, 2.74, 7.73], [3.34, 5.42, 9.89], [3.34, 3.26, 9.9], [1.67, 2.73, 10.8], [1.67, 0.78, 10.91], [1.67, 3.5, 12.59], [1.67, 5.44, 12.69], [0.0, 0.55, 13.6], [0.0, 2.72, 13.66], [0.0, 5.45, 15.69], [0.0, 3.28, 15.75], [1.67, 2.72, 16.66], [1.67, 0.77, 16.76], [1.67, 3.5, 18.44], [1.67, 5.44, 18.54], [0.0, 0.55, 19.44], [0.0, 2.72, 19.51], [0.0, 5.45, 21.53], [0.0, 3.28, 21.6], [1.67, 2.72, 22.51], [1.67, 0.77, 22.61], [1.67, 3.5, 24.28], [1.67, 5.44, 24.38], [0.0, 0.53, 25.29], [0.0, 2.7, 25.35], [0.0, 5.39, 27.38], [0.0, 3.27, 27.43], [1.67, 2.69, 28.35], [1.67, 0.77, 28.49], [1.67, 8.96, 6.79], [1.67, 10.73, 7.15], [3.34, 6.04, 7.74], [0.0, 8.19, 7.73], [3.34, 10.87, 9.89], [3.34, 8.71, 9.9], [1.67, 8.18, 10.8], [1.67, 6.23, 10.91], [1.67, 8.95, 12.59], [1.67, 10.89, 12.69], [0.0, 6.0, 13.6], [0.0, 8.17, 13.66], [0.0, 10.9, 15.69], [0.0, 8.73, 15.75], [1.67, 8.17, 16.66], [1.67, 6.22, 16.76], [1.67, 8.95, 18.44], [1.67, 10.89, 18.54], [0.0, 6.0, 19.44], [0.0, 8.17, 19.51], [0.0, 10.9, 21.53], [0.0, 8.73, 21.6], [1.67, 8.17, 22.51], [1.67, 6.22, 22.61], [1.67, 8.96, 24.28], [1.67, 0.01, 24.39], [0.0, 6.01, 25.29], [0.0, 8.17, 25.31], [0.0, 0.07, 27.44], [0.0, 8.76, 27.48], [1.67, 8.01, 28.07], [1.67, 6.21, 28.41], [1.68, 1.43, 50.73], [0.01, 2.46, 50.81], [1.68, 4.31, 50.09], [1.67, 0.12, 49.45], [0.01, 5.51, 48.94], [0.0, 1.24, 48.01], [1.68, 9.6, 48.2], [1.68, 3.17, 47.82], [0.01, 8.65, 47.73], [0.01, 4.17, 47.44], [1.67, 6.76, 47.43], [1.67, 0.06, 46.58], [0.0, 5.37, 45.96], [0.0, 9.62, 45.23], [1.67, 1.32, 45.12], [1.67, 7.73, 44.89], [0.0, 2.28, 44.76], [0.0, 6.77, 44.52], [1.68, 4.19, 44.44], [1.67, 10.8, 43.68], [0.0, 5.54, 43.03], [0.0, 1.27, 42.27], [1.68, 9.59, 42.18], [1.68, 3.17, 41.94], [0.0, 8.62, 41.83], [0.0, 4.13, 41.58], [1.67, 6.72, 41.5], [1.68, 0.1, 40.74], [0.0, 5.36, 40.09], [0.0, 9.63, 39.33], [1.67, 1.32, 39.24], [1.67, 7.73, 39.01], [0.0, 2.28, 38.88], [0.0, 6.77, 38.64], [1.68, 4.19, 38.57], [1.67, 10.8, 37.8], [0.0, 5.54, 37.15], [0.0, 1.27, 36.39], [1.68, 9.59, 36.31], [1.68, 3.17, 36.06], [0.0, 8.62, 35.95], [0.0, 4.14, 35.72], [1.67, 6.75, 35.61], [1.67, 0.09, 34.89], [0.0, 5.38, 34.22], [0.0, 9.65, 33.4], [1.67, 1.31, 33.42], [1.67, 7.73, 33.13], [0.0, 2.35, 33.12], [0.0, 6.79, 32.71], [1.67, 4.15, 32.83], [1.67, 0.01, 31.95], [0.0, 5.51, 31.25], [0.0, 1.25, 30.72], [1.67, 3.26, 30.1], [1.67, 5.26, 30.17]], "largest_force_eV_per_A": 0.075}, "notes_on_the_results": {"warnings": ["SrZnO₂'s bare levels, and so the dipole, are those of its partly filled plane, and may be far from a real surface's. So may the line-up, where the crystals hardly bond.", "In r²SCAN's narrower gaps the two crystals' bands overlap, so charge that passes between them may make the offsets too small.", "The joined cell has rearranged, moving an atom of Zn in SrZnO₂ by 2.0 Å, and another search could end elsewhere.", "The crystals have begun to react or mix, and the values include that. These atoms have lost at least half of their shortest bonds to their own crystal, and are bonded to the other: 1 O of SrZnO₂ (from Zn to Ga)."]}, "run_times": ["structure search with the learned potential PET-MAD and D3 (120 atoms): 457 s on 16 vCPUs (AMD EPYC).", "r²SCAN+rVV10 potentials and edges of a bulk crystal in our DFT code, 2 runs (8 to 16 atoms): 4 to 10 s each on 16 vCPUs (AMD EPYC, Intel Xeon).", "HSE06 band edges of a bulk crystal in our DFT code, 2 runs (8 to 16 atoms): 8 to 22 s each on 16 vCPUs (AMD EPYC).", "r²SCAN+rVV10 relaxation of a slab in our DFT code, 7 runs (56 to 120 atoms): 73 to 579 s each on 16 vCPUs (AMD EPYC, Intel Xeon).", "r²SCAN+rVV10 single point of a slab in our DFT code, 7 runs (56 to 120 atoms): 19 to 118 s each on 16 vCPUs (AMD EPYC, Intel Xeon)."]}